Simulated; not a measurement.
{"series": "Mg at the Σ5 (210)[001] symmetric tilt boundary of fcc metals", "what_changes": "the host", "about": "These values are gathered from the members' own records, and the series may have further members that aren't given here. A pair of members is compared in the methods that have both. The methods disagree on it if two put it in opposite orders, each by more than any stated margin, and it's otherwise too close to tell if one is within that margin. Signs are counted likewise. A percentage is null where the mean size is within the margin. Agreement between methods doesn't show that they're right.", "quantities": [{"quantity": "segregation energy, in eV: the guest's lowest form at the boundary less its lowest in the bulk, so negative where it's bound", "methods_and_checks": ["r²SCAN relaxations, from a learned potential's search, with the other methods as single points on those structures, scaled to their own lattices. They're at 0 K, with one guest in a small periodic cell. In our tests on 14 cases in metals, twice the area moved the lowest segregation energy by 0.04 eV on average (6% of the mean size, and at most 0.20 eV), and the change in the work of separation by 0.05 eV on average (5% of the mean size, and at most 0.39 eV). Harder searches on other potentials found a form over 0.05 eV lower, in the bulk or at the boundary, in none of 40 random cases, and on the faces in 1 of 40. This sort missed its lab check, of segregation energies in metals. Differences between guests' enthalpies in one metal were off by 0.43 eV, or 139% of their measured size. The median of three of our higher-energy boundaries stood for a polycrystal. Ours is the lowest site's energy at 0 K, while a measurement is made hot, and averages over many sites."], "members": [{"member": "Al", "r²SCAN": -0.41, "PBEsol": -0.33, "RPBE": -0.34}, {"member": "Cu", "r²SCAN": -0.58, "PBEsol": -0.6, "RPBE": -0.5}, {"member": "Rh", "r²SCAN": -0.43, "PBEsol": -0.53, "RPBE": -0.47}, {"member": "Ir", "r²SCAN": -0.52, "PBEsol": -0.59, "RPBE": -0.59}], "agreement": {"margin": 0.05, "all methods": {"on_each_member's_sign": {"agree": 4, "disagree": 0}, "on_each_pair's_order": {"agree": 3, "disagree": 1, "too_close_to_tell": 2}}, "PBEsol against r²SCAN": {"on_each_member's_sign": {"agree": 4, "disagree": 0}, "on_each_pair's_order": {"agree": 4, "disagree": 0, "too_close_to_tell": 2}, "mean_difference": -0.0275, "mean_absolute_difference_as_percent_of_the_mean_size": 13.9, "mean_absolute_difference_in_changes_between_members_as_percent_of_their_mean_size": 98.3}, "RPBE against r²SCAN": {"on_each_member's_sign": {"agree": 4, "disagree": 0}, "on_each_pair's_order": {"agree": 3, "disagree": 1, "too_close_to_tell": 2}, "mean_difference": 0.01, "mean_absolute_difference_as_percent_of_the_mean_size": 13.4, "mean_absolute_difference_in_changes_between_members_as_percent_of_their_mean_size": 93.3}}}, {"quantity": "change in the ideal work of separation, in eV for each guest, when the boundary is parted into two free faces, with the guest in its lowest form on or just under either face", "methods_and_checks": ["r²SCAN relaxations, from a learned potential's search, with the other methods as single points on those structures, scaled to their own lattices. They're at 0 K, with one guest in a small periodic cell. In our tests on 14 cases in metals, twice the area moved the lowest segregation energy by 0.04 eV on average (6% of the mean size, and at most 0.20 eV), and the change in the work of separation by 0.05 eV on average (5% of the mean size, and at most 0.39 eV). Harder searches on other potentials found a form over 0.05 eV lower, in the bulk or at the boundary, in none of 40 random cases, and on the faces in 1 of 40. This sort passed its lab check, of the sign of a guest's effect on cohesion in metals. Most of those measurements are loose, and the size of the change is unchecked."], "members": [{"member": "Al", "r²SCAN": -0.01, "PBEsol": -0.06, "RPBE": 0.02}, {"member": "Cu", "r²SCAN": -0.37, "PBEsol": -0.41, "RPBE": -0.07}, {"member": "Rh", "note": "In r²SCAN, on the faces, the cell without the guest is magnetic, which may be an artefact.", "r²SCAN": -0.75, "PBEsol": -0.94, "RPBE": -0.51}, {"member": "Ir", "note": "So its faces are metastable, and the value of a guest that disturbs them is unsure by up to about 0.5 eV.", "r²SCAN": -1.18, "PBEsol": -1.38, "RPBE": -0.94}], "agreement": {"margin": 0.05, "all methods": {"on_each_member's_sign": {"agree": 3, "disagree": 0, "too_close_to_tell": 1}, "on_each_pair's_order": {"agree": 6, "disagree": 0}}, "PBEsol against r²SCAN": {"on_each_member's_sign": {"agree": 3, "disagree": 0, "too_close_to_tell": 1}, "on_each_pair's_order": {"agree": 6, "disagree": 0}, "mean_difference": -0.12, "mean_absolute_difference_as_percent_of_the_mean_size": 20.8, "mean_absolute_difference_in_changes_between_members_as_percent_of_their_mean_size": 15.9}, "RPBE against r²SCAN": {"on_each_member's_sign": {"agree": 3, "disagree": 0, "too_close_to_tell": 1}, "on_each_pair's_order": {"agree": 6, "disagree": 0}, "mean_difference": 0.202, "mean_absolute_difference_as_percent_of_the_mean_size": 35.1, "mean_absolute_difference_in_changes_between_members_as_percent_of_their_mean_size": 20.8}}}]}